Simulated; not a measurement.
{"subject": "Diffusion of Cl along the Σ27 (115)[1-10] symmetric tilt boundary of Cu (fcc)", "series": ["Solutes and the host's own atoms diffusing along the Σ27 (115)[1-10] symmetric tilt boundary of Cu (fcc), in which the moving element changes", "Diffusion of Cl along grain boundaries of Cu (fcc), in which the boundary changes", "Diffusion of Cl along the Σ27 (115)[1-10] symmetric tilt boundary of metals, in which the host changes"], "method": "Plane-wave PAW r²SCAN, at a cutoff of 450 eV, with no spin–orbit coupling, zero-point energy, tunnelling or entropy. The periodic cell has 216 sites and one defect, 7.6 Å from its images. Its size is fixed, as are the atoms at its second boundary, 12.5 Å away. The perfect crystal's cell has 108 sites, and meshes that are about as dense. A learned potential proposed the defect's forms and the hops between them, some of several atoms at once, within about 4.5 Å of the boundary. An optimiser of ours then relaxed on r²SCAN's forces the forms that might be lowest, and the forms and saddles of the lowest routes, aiming at 0.03 eV/Å, on 3 k-points and with a Gaussian smearing of 0.25 eV. Those runs had no spin. It passed by those of the host's hops that the potential, corrected by the case's DFT results, put about 0.3 eV or more under their route's top. For some lesser hop it found only a path that stays under the route's top, and no saddle. Hops in which atoms pass from site to site in a ring round the cell were left out. Each relaxed hop was traced from end to end, in steps that move no atom by more than about 1 Å, so a short one may have no points but its ends and its top. No frequencies were calculated. Each energy is a single point on 24 k-points, with a search for lower electronic states, extrapolated from a smearing of 0.15 eV. There the program solves a few k-points and interpolates to the rest, and the search's trials take a coarser mesh. The other methods are such single points on r²SCAN's deciding structures, on 24 k-points, scaled to their own volume of Cu: PBEsol (390 eV, lengths × 0.9964) and RPBE (390 eV, lengths × 1.0269). Lengths, charges and moments are r²SCAN's. A route is a chain of hops that carries Cl on without end, at least partly along the named direction, and its migration barrier is its highest point over that defect's lowest form. A guest and its vacancy or extra atom travel together, within about half the cell's width, so routes on which they part are left out. Each activation energy counts from the lowest state in its own cell, so where the boundary binds the mover it can have a higher one than the crystal and still carry more. An activation energy adds the cost of forming that defect from the lowest state of Cl in the same cell, with the host's atoms taken from or given to the perfect crystal.", "known_errors": "In random cases without a gap, a second search, twice as hard and on another potential, changed the easiest direction's value by 0.03 eV on average (2% of the mean value), and by over 0.1 eV in 4 of 32, and the other direction's by 0.02 eV on average (1% of the mean value), and by over 0.1 eV in 3 of 32. In tests, mostly of metals' grain boundaries, a new search in a cell of about twice the area changed the easiest direction's value by 0.15 eV on average (8% of the mean value), and by over 0.1 eV in 7 of 12, and the other direction's by 0.13 eV on average (6% of the mean value), and by over 0.1 eV in 3 of 11. One ordered boundary or interface at 0 K isn't a real one, which is more disordered and has many routes.", "lab_check": "This sort missed its lab check, of activation energies in metals. Differences between guests in one metal were off by 0.41 eV, or 148% of their measured size. Differences between metals' self-diffusion were off by 0.50 eV, or 54% of their measured size. Most guests' measurements are of the triple product, which includes segregation, and were compared with the route's top over the guest in the perfect crystal. The median of three of our higher-energy boundaries stood for a polycrystal. Each was taken in its easiest direction, though a real polycrystal needs the harder ones too.", "clean_boundary": {"method": "r²SCAN", "crystal": "fcc", "sigma": 27, "disorientation_deg": 31.59, "energy_J_m2": 0.767, "excess_volume_A": 0.1, "work_of_separation_J_m2": 3.08, "roomiest_hole_radius_A": 1.9, "roomiest_hole_radius_in_the_bulk_A": 1.79, "repeat_in_coincidence_cells": 2, "found_by": "A search of 4,129 trials on interatomic potentials, ranked by the learned PET-MAD, varied the grains' slide, the boundary's number of atoms and its repeat, at the crystal's composition. r²SCAN relaxed the lowest candidates, and this is the lowest of those that ended soundly, or the simplest that ties with it. Another form lies within 3% of its energy."}, "in_the_perfect_crystal": [{"defect": "Cl on a site", "searched": {"PET-MAD": {"starts": 5, "forms": 1}, "r²SCAN": {"forms": 1}}, "forms": [{"form": "A", "Cl": {"neighbours_A": {"Cu": [2.6, 2.6, 2.6, 2.61, 2.61, 2.61, 2.61, 2.62, 2.62, 2.62, 2.62, 2.62]}, "next_atom_beyond_those_A": 3.58, "Voronoi_volume_A3": 12.6, "from_the_nearest_Cu_site_A": 0.01, "Bader_charge_e": -0.61}, "over_the_lowest_form_eV": {"r²SCAN": 0.0}}], "lowest_form_over_the_lowest_state_of_Cl_here_eV": {"r²SCAN": 0.0, "PBEsol": 0.0, "RPBE": 0.0}}, {"defect": "Cl in place of Cu, with one Cu vacancy", "searched": {"PET-MAD": {"starts": 20, "forms": 5, "paths": 17}, "r²SCAN": {"forms": 2, "paths": 1, "further_tops_looked_at": 3}}, "forms": [{"form": "A", "Cl": {"neighbours_A": {"Cu": [2.33, 2.33, 2.33, 2.33]}, "next_atom_beyond_those_A": 2.82, "Voronoi_volume_A3": 15.1, "from_the_nearest_Cu_site_A": 1.17, "Bader_charge_e": -0.59}, "emptiest_Cu_site_before_it_was_emptied": {"neighbours_A": {"Cu": [2.53, 2.53, 2.53, 2.53, 2.53, 2.53, 2.53, 2.53, 2.53, 2.53, 2.53, 2.53]}, "next_atom_beyond_those_A": 3.58, "Voronoi_volume_A3": 11.4}, "nearest_atom_to_that_site_now_A": 1.36, "Cl_to_that_A": 1.36, "over_the_lowest_form_eV": {"r²SCAN": 0.0}}, {"form": "B", "Cl": {"neighbours_A": {"Cu": [2.58, 2.58, 2.59, 2.59, 2.6, 2.6, 2.61, 2.62, 2.63, 2.63, 2.67, 2.68]}, "next_atom_beyond_those_A": 3.56, "Voronoi_volume_A3": 12.6, "from_the_nearest_Cu_site_A": 0.04, "Bader_charge_e": -0.61}, "emptiest_Cu_site_before_it_was_emptied": {"neighbours_A": {"Cu": [2.53, 2.53, 2.53, 2.53, 2.53, 2.53, 2.53, 2.53, 2.53, 2.53, 2.53, 2.53]}, "next_atom_beyond_those_A": 3.58, "Voronoi_volume_A3": 11.4}, "nearest_atom_to_that_site_now_A": 2.43, "Cl_to_that_A": 4.42, "over_the_lowest_form_eV": {"r²SCAN": 0.86}}], "lowest_form_over_the_lowest_state_of_Cl_here_eV": {"r²SCAN": 0.28, "PBEsol": 0.47, "RPBE": 0.24}, "main_hops": [{"hop": 1, "between_forms": ["A", "B"], "atoms_that_move_A": [["Cu", 2.44], ["Cl", 1.21]], "Cl_at_the_top": {"neighbours_A": {"Cu": [2.37, 2.4, 2.42, 2.52, 2.59, 2.71, 2.75, 2.82, 2.86, 2.86, 2.94]}, "next_atom_beyond_those_A": 3.04, "Voronoi_volume_A3": 13.3, "Bader_charge_e": -0.6}, "top_over_its_two_ends_eV": {"r²SCAN": [1.16, 0.3]}, "top_over_the_lowest_form_eV": {"r²SCAN": 1.16}}], "lowest_route_in_any_direction": {"hops_in_a_repeat": 7, "repeat_A": 2.53, "highest_hop": 1, "migration_barrier_eV": {"r²SCAN": 1.16, "PBEsol": 1.12, "RPBE": 1.01}}}, {"defect": "Cl as an interstitial, or on a site beside an interstitial Cu atom", "not_calculated": "The learned potential put this defect's forms, and any routes that it found, over 1 eV above another's."}], "at_the_boundary": [{"defect": "Cl on a site", "searched": {"PET-MAD": {"starts": 29, "forms": 13}, "r²SCAN": {"forms": 4}}, "forms": [{"form": "A", "Cl": {"height_A": 2.6, "neighbours_A": {"Cu": [2.57, 2.58, 2.58, 2.58, 2.59, 2.61, 2.63, 2.72, 2.95, 3.03, 3.05, 3.06, 3.08]}, "next_atom_beyond_those_A": 3.53, "Voronoi_volume_A3": 14.2, "from_the_nearest_Cu_site_A": 0.41, "Bader_charge_e": -0.6}, "over_the_lowest_form_eV": {"r²SCAN": 0.0}}, {"form": "B", "Cl": {"height_A": 1.12, "neighbours_A": {"Cu": [2.48, 2.48, 2.49, 2.58, 2.6, 2.62, 2.69, 2.7, 2.82, 2.93, 2.94]}, "next_atom_beyond_those_A": 3.2, "Voronoi_volume_A3": 13.9, "from_the_nearest_Cu_site_A": 0.58, "Bader_charge_e": -0.6}, "over_the_lowest_form_eV": {"r²SCAN": 0.0}}, {"form": "C", "Cl": {"height_A": 2.18, "neighbours_A": {"Cu": [2.42, 2.43, 2.49, 2.49, 2.61, 2.61, 2.62, 2.62, 2.8]}, "next_atom_beyond_those_A": 3.13, "Voronoi_volume_A3": 13.2, "from_the_nearest_Cu_site_A": 0.44, "Bader_charge_e": -0.62}, "over_the_lowest_form_eV": {"r²SCAN": 0.04}}], "lowest_form_over_the_lowest_state_of_Cl_here_eV": {"r²SCAN": 0.0, "PBEsol": 0.0, "RPBE": 0.0}}, {"defect": "Cl in place of Cu, with one Cu vacancy", "searched": {"PET-MAD": {"starts": 292, "forms": 234, "paths": 405}, "r²SCAN": {"forms": 15, "paths": 11, "further_tops_looked_at": 9}}, "forms": [{"form": "A", "Cl": {"height_A": 1.64, "neighbours_A": {"Cu": [2.32, 2.32, 2.38, 2.62, 2.65]}, "next_atom_beyond_those_A": 2.92, "Voronoi_volume_A3": 15.2, "from_the_nearest_Cu_site_A": 0.78, "Bader_charge_e": -0.59}, "emptiest_Cu_site_before_it_was_emptied": {"height_A": 3.09, "neighbours_A": {"Cu": [2.41, 2.48, 2.48, 2.48, 2.49, 2.49, 2.49, 2.52, 2.52, 2.53, 2.53]}, "next_atom_beyond_those_A": 3.35, "Voronoi_volume_A3": 11.5}, "nearest_atom_to_that_site_now_A": 1.81, "Cl_to_that_A": 1.81, "over_the_lowest_form_eV": {"r²SCAN": 0.0}}, {"form": "B", "Cl": {"height_A": 0.93, "neighbours_A": {"Cu": [2.36, 2.37, 2.43, 2.46, 2.57]}, "next_atom_beyond_those_A": 2.96, "Voronoi_volume_A3": 15.8, "from_the_nearest_Cu_site_A": 1.11, "Bader_charge_e": -0.59}, "emptiest_Cu_site_before_it_was_emptied": {"height_A": 1.4, "neighbours_A": {"Cu": [2.47, 2.47, 2.47, 2.48, 2.48, 2.48, 2.49, 2.49, 2.51, 2.53, 2.53]}, "next_atom_beyond_those_A": 3.36, "Voronoi_volume_A3": 11.5}, "nearest_atom_to_that_site_now_A": 1.41, "Cl_to_that_A": 1.41, "over_the_lowest_form_eV": {"r²SCAN": 0.0}}, {"form": "C", "Cl": {"height_A": 0.14, "neighbours_A": {"Cu": [2.39, 2.39, 2.53, 2.53, 2.72, 2.85, 2.86, 2.86, 2.87]}, "next_atom_beyond_those_A": 3.32, "Voronoi_volume_A3": 15.9, "from_the_nearest_Cu_site_A": 1.15, "Bader_charge_e": -0.59}, "emptiest_Cu_site_before_it_was_emptied": {"height_A": 1.4, "neighbours_A": {"Cu": [2.47, 2.47, 2.47, 2.48, 2.48, 2.48, 2.49, 2.49, 2.51, 2.53, 2.53]}, "next_atom_beyond_those_A": 3.36, "Voronoi_volume_A3": 11.5}, "nearest_atom_to_that_site_now_A": 1.39, "Cl_to_that_A": 1.39, "over_the_lowest_form_eV": {"r²SCAN": 0.01}}, {"form": "D", "Cl": {"height_A": 0.97, "neighbours_A": {"Cu": [2.34, 2.38, 2.4, 2.49, 2.51]}, "next_atom_beyond_those_A": 2.9, "Voronoi_volume_A3": 15.6, "from_the_nearest_Cu_site_A": 1.26, "Bader_charge_e": -0.61}, "emptiest_Cu_site_before_it_was_emptied": {"height_A": 0.28, "neighbours_A": {"Cu": [2.45, 2.45, 2.49, 2.49, 2.52, 2.52, 2.53, 2.53, 2.53, 2.53, 2.64, 2.86]}, "next_atom_beyond_those_A": 3.22, "Voronoi_volume_A3": 11.5}, "nearest_atom_to_that_site_now_A": 1.35, "Cl_to_that_A": 1.35, "over_the_lowest_form_eV": {"r²SCAN": 0.02}}, {"form": "E", "Cl": {"height_A": 1.18, "neighbours_A": {"Cu": [2.32, 2.33, 2.47, 2.71, 2.76, 2.88]}, "next_atom_beyond_those_A": 2.91, "Voronoi_volume_A3": 16.1, "from_the_nearest_Cu_site_A": 1.27, "Bader_charge_e": -0.58}, "emptiest_Cu_site_before_it_was_emptied": {"height_A": 1.4, "neighbours_A": {"Cu": [2.47, 2.47, 2.47, 2.48, 2.48, 2.48, 2.49, 2.49, 2.51, 2.53, 2.53]}, "next_atom_beyond_those_A": 3.36, "Voronoi_volume_A3": 11.5}, "nearest_atom_to_that_site_now_A": 1.38, "Cl_to_that_A": 1.38, "over_the_lowest_form_eV": {"r²SCAN": 0.08}}, {"form": "F", "Cl": {"height_A": 0.81, "neighbours_A": {"Cu": [2.21, 2.3, 2.31]}, "next_atom_beyond_those_A": 2.64, "Voronoi_volume_A3": 14.4, "from_the_nearest_Cu_site_A": 0.69, "Bader_charge_e": -0.61}, "emptiest_Cu_site_before_it_was_emptied": {"height_A": 0.72, "neighbours_A": {"Cu": [2.41, 2.41, 2.43, 2.43, 2.53, 2.53, 2.53, 2.53, 2.56, 2.56, 2.57, 2.86]}, "next_atom_beyond_those_A": 3.36, "Voronoi_volume_A3": 11.3}, "nearest_atom_to_that_site_now_A": 1.93, "Cl_to_that_A": 1.93, "over_the_lowest_form_eV": {"r²SCAN": 0.15}}, {"form": "G", "Cl": {"height_A": 1.03, "neighbours_A": {"Cu": [2.24, 2.27, 2.29]}, "next_atom_beyond_those_A": 2.62, "Voronoi_volume_A3": 14.7, "from_the_nearest_Cu_site_A": 0.57, "Bader_charge_e": -0.6}, "emptiest_Cu_site_before_it_was_emptied": {"height_A": 0.96, "neighbours_A": {"Cu": [2.41, 2.41, 2.47, 2.47, 2.49, 2.49, 2.53, 2.53, 2.59, 2.59, 2.7, 2.7]}, "next_atom_beyond_those_A": 3.22, "Voronoi_volume_A3": 11.4}, "nearest_atom_to_that_site_now_A": 1.97, "Cl_to_that_A": 1.97, "over_the_lowest_form_eV": {"r²SCAN": 0.19}}, {"form": "H", "Cl": {"height_A": 0.1, "neighbours_A": {"Cu": [2.35, 2.36, 2.37, 2.43, 2.49, 2.66, 2.84]}, "next_atom_beyond_those_A": 3.09, "Voronoi_volume_A3": 14.6, "from_the_nearest_Cu_site_A": 1.05, "Bader_charge_e": -0.6}, "emptiest_Cu_site_before_it_was_emptied": {"height_A": 0.72, "neighbours_A": {"Cu": [2.41, 2.41, 2.43, 2.43, 2.53, 2.53, 2.53, 2.53, 2.56, 2.56, 2.57, 2.86]}, "next_atom_beyond_those_A": 3.36, "Voronoi_volume_A3": 11.3}, "nearest_atom_to_that_site_now_A": 1.54, "Cl_to_that_A": 1.54, "over_the_lowest_form_eV": {"r²SCAN": 0.28}}], "lowest_form_over_the_lowest_state_of_Cl_here_eV": {"r²SCAN": 0.24, "PBEsol": 0.4, "RPBE": 0.22}, "main_hops": [{"hop": 1, "between_forms": ["E", "B"], "atoms_that_move_A": [["Cu", 2.85], ["Cl", 1.18]], "Cl_at_the_top": {"height_A": 1.18, "neighbours_A": {"Cu": [2.32, 2.33, 2.48, 2.53, 2.61, 2.78, 2.83]}, "next_atom_beyond_those_A": 2.96, "Voronoi_volume_A3": 14.3, "Bader_charge_e": -0.61}, "top_over_its_two_ends_eV": {"r²SCAN": [0.52, 0.6]}, "top_over_the_lowest_form_eV": {"r²SCAN": 0.61}}, {"hop": 2, "between_forms": ["B", "G"], "atoms_that_move_A": [["Cu", 2.88], ["Cl", 0.92]], "Cl_at_the_top": {"height_A": 1.07, "neighbours_A": {"Cu": [2.24, 2.33, 2.34, 2.35]}, "next_atom_beyond_those_A": 2.61, "Voronoi_volume_A3": 13.2, "Bader_charge_e": -0.63}, "top_over_its_two_ends_eV": {"r²SCAN": [0.74, 0.56]}, "top_over_the_lowest_form_eV": {"r²SCAN": 0.74}}, {"hop": 3, "between_forms": ["one that isn't listed", "H"], "atoms_that_move_A": [["Cu", 2.72], ["Cl", 1.09]], "Cl_at_the_top": {"height_A": 0.7, "neighbours_A": {"Cu": [2.29, 2.34, 2.35, 2.46, 2.48, 2.66, 2.66, 2.78, 2.85]}, "next_atom_beyond_those_A": 3.04, "Voronoi_volume_A3": 12.7, "Bader_charge_e": -0.63}, "top_over_the_lowest_form_eV": {"r²SCAN": 1.03}}, {"hop": 4, "between_forms": ["F", "H"], "atoms_that_move_A": [["Cu", 2.84], ["Cl", 1.6]], "Cl_at_the_top": {"height_A": 0.79, "neighbours_A": {"Cu": [2.29, 2.31, 2.43, 2.47, 2.5, 2.59, 2.69, 2.71, 2.88, 2.94]}, "next_atom_beyond_those_A": 3.24, "Voronoi_volume_A3": 12.8, "Bader_charge_e": -0.62}, "top_over_its_two_ends_eV": {"r²SCAN": [0.9, 0.78]}, "top_over_the_lowest_form_eV": {"r²SCAN": 1.06}}], "lowest_route_along_[1-10]": {"hops_in_a_repeat": 5, "repeat_A": {"[1-10]": 2.53, "[55-2]": 0.0}, "highest_hop": 2, "migration_barrier_eV": {"r²SCAN": 0.74, "PBEsol": 0.73, "RPBE": 0.66}}, "lowest_route_along_[55-2]": {"hops_in_a_repeat": 20, "repeat_A": {"[1-10]": 0.0, "[55-2]": 13.14}, "highest_hop": 4, "migration_barrier_eV": {"r²SCAN": 1.06, "PBEsol": 0.99, "RPBE": 0.93}}}, {"defect": "Cl as an interstitial, or on a site beside an interstitial Cu atom", "searched": {"PET-MAD": {"starts": 180, "forms": 53, "paths": 195}, "r²SCAN": {"forms": 9, "paths": 9, "further_tops_looked_at": 3}}, "forms": [{"form": "A", "Cl": {"height_A": 1.47, "neighbours_A": {"Cu": [2.23, 2.28, 2.32, 2.32, 2.34]}, "next_atom_beyond_those_A": 3.15, "Voronoi_volume_A3": 13.5, "from_the_nearest_Cu_site_A": 1.4, "Bader_charge_e": -0.6}, "host_atoms_well_off_their_sites": 3, "over_the_lowest_form_eV": {"r²SCAN": 0.0}}, {"form": "B", "Cl": {"height_A": 1.87, "neighbours_A": {"Cu": [2.2, 2.2, 2.21, 2.23, 2.38, 2.4]}, "next_atom_beyond_those_A": 3.07, "Voronoi_volume_A3": 11.7, "from_the_nearest_Cu_site_A": 1.63, "Bader_charge_e": -0.64}, "over_the_lowest_form_eV": {"r²SCAN": 0.43}}, {"form": "C", "Cl": {"height_A": 0.45, "neighbours_A": {"Cu": [2.24, 2.29, 2.29, 2.31, 2.31]}, "next_atom_beyond_those_A": 2.55, "Voronoi_volume_A3": 11.6, "from_the_nearest_Cu_site_A": 1.02, "Bader_charge_e": -0.65}, "Cu_atom_farthest_off_a_site": {"height_A": 0.53, "neighbours_A": {"Cu": [2.22, 2.45, 2.45, 2.46, 2.56, 2.57, 2.69, 2.71], "Cl": [2.24]}, "next_atom_beyond_those_A": 3.04, "Voronoi_volume_A3": 12.1, "from_the_nearest_Cu_site_A": 1.27}, "Cl_to_that_A": 2.24, "host_atoms_well_off_their_sites": 8, "over_the_lowest_form_eV": {"r²SCAN": 0.9}}, {"form": "D", "Cl": {"height_A": 1.06, "neighbours_A": {"Cu": [2.14, 2.25, 2.31, 2.31, 2.31, 2.32]}, "next_atom_beyond_those_A": 2.72, "Voronoi_volume_A3": 11.3, "from_the_nearest_Cu_site_A": 1.03, "Bader_charge_e": -0.66}, "Cu_atom_farthest_off_a_site": {"height_A": 2.99, "neighbours_A": {"Cl": [2.14], "Cu": [2.32, 2.32, 2.32, 2.33, 2.4, 2.63, 2.64, 2.73]}, "next_atom_beyond_those_A": 3.1, "Voronoi_volume_A3": 11.2, "from_the_nearest_Cu_site_A": 1.12}, "Cl_to_that_A": 2.14, "host_atoms_well_off_their_sites": 1, "over_the_lowest_form_eV": {"r²SCAN": 1.14}}], "lowest_form_over_the_lowest_state_of_Cl_here_eV": {"r²SCAN": 0.58, "PBEsol": 0.68, "RPBE": 0.56}, "main_hops": [{"hop": 1, "between_forms": ["A", "B"], "atoms_that_move_A": [["Cl", 1.61], ["Cu", 0.87], ["Cu", 0.83]], "Cl_at_the_top": {"height_A": 1.87, "neighbours_A": {"Cu": [2.2, 2.2, 2.21, 2.23, 2.38, 2.4]}, "next_atom_beyond_those_A": 3.07, "Voronoi_volume_A3": 11.7, "Bader_charge_e": -0.64}, "top": "Its higher end, as no barrier was found between the two.", "top_over_its_two_ends_eV": {"r²SCAN": [0.43, 0.0]}, "top_over_the_lowest_form_eV": {"r²SCAN": 0.43}}, {"hop": 2, "between_forms": ["one that isn't listed", "one that isn't listed"], "atoms_that_move_A": [["Cl", 1.74], ["Cu", 1.48], ["Cu", 1.45]], "Cl_at_the_top": {"height_A": 1.67, "neighbours_A": {"Cu": [2.19, 2.29, 2.35, 2.38, 2.41, 2.56, 2.62, 2.83, 2.89]}, "next_atom_beyond_those_A": 3.31, "Voronoi_volume_A3": 12.6, "Bader_charge_e": -0.63}, "top_over_the_lowest_form_eV": {"r²SCAN": 1.35}}, {"hop": 3, "between_forms": ["C", "D"], "atoms_that_move_A": [["Cl", 1.6], ["Cu", 1.19], ["Cu", 1.13], ["Cu", 1.13]], "Cl_at_the_top": {"height_A": 0.53, "neighbours_A": {"Cu": [2.16, 2.17, 2.18, 2.32, 2.35, 2.35]}, "next_atom_beyond_those_A": 3.06, "Voronoi_volume_A3": 11.3, "Bader_charge_e": -0.65}, "top_over_its_two_ends_eV": {"r²SCAN": [0.54, 0.3]}, "top_over_the_lowest_form_eV": {"r²SCAN": 1.44}}], "lowest_route_along_[1-10]": {"hops_in_a_repeat": 2, "repeat_A": {"[1-10]": 2.53, "[55-2]": 0.0}, "highest_hop": 1, "migration_barrier_eV": {"r²SCAN": 0.43, "PBEsol": 0.32, "RPBE": 0.38}}, "lowest_route_along_[55-2]": {"highest_hop": 3, "migration_barrier_eV": {"r²SCAN": 1.44, "PBEsol": 1.35, "RPBE": 1.25}}}], "result": {"in the perfect crystal": {"carried_in_r²SCAN_by": "Cl in place of Cu, with one Cu vacancy", "activation_energy_eV": {"r²SCAN": 1.44, "PBEsol": 1.6, "RPBE": 1.24}}, "along [1-10]": {"carried_in_r²SCAN_by": "Cl in place of Cu, with one Cu vacancy", "activation_energy_eV": {"r²SCAN": 0.98, "PBEsol": 1.0, "RPBE": 0.89}}, "along [55-2]": {"carried_in_r²SCAN_by": "Cl in place of Cu, with one Cu vacancy", "activation_energy_eV": {"r²SCAN": 1.3, "PBEsol": 1.39, "RPBE": 1.15}}, "segregation_energy_eV_negative_if_bound": {"r²SCAN": -0.52, "PBEsol": -0.43, "RPBE": -0.45}, "easiest_top_over_the_lowest_state_in_the_perfect_crystal_eV": {"r²SCAN": 0.46, "PBEsol": 0.57, "RPBE": 0.43}, "easiest_direction_less_the_perfect_crystal_eV": {"r²SCAN": -0.46, "PBEsol": -0.6, "RPBE": -0.36}, "agreement": "The methods agree on the sign. In r²SCAN, PBEsol and RPBE the activation energy is lower along the boundary. They span 0.24 eV, or 40% of the largest.", "with_the_segregation_energy_counted": {"about": "That difference plus the segregation energy is the change in the activation energy of the flux of Cl, while it's dilute and in equilibrium with the perfect crystal. A strongly bound one soon fills its sites, and then gains less.", "easiest_direction_less_the_perfect_crystal_eV": {"r²SCAN": -0.98, "PBEsol": -1.03, "RPBE": -0.81}, "agreement": "The methods agree on the sign. In r²SCAN, PBEsol and RPBE that flux has a lower activation energy along the boundary. They span 0.22 eV, or 21% of the largest."}, "log10_rates": {"about": "The common logarithm of (kT/h) exp(−E/kT), per second, with that activation energy as E. The prefactor is assumed, and entropies and correlation are left out, so it may be off by a few powers of ten.", "at_100_C": {"easiest direction": {"r²SCAN": -0.3, "PBEsol": -0.6, "RPBE": 0.9, "spread": 1.5}, "perfect crystal": {"r²SCAN": -6.6, "PBEsol": -8.7, "RPBE": -3.9, "spread": 4.8}}, "at_400_C": {"easiest direction": {"r²SCAN": 5.8, "PBEsol": 5.7, "RPBE": 6.5, "spread": 0.8}, "perfect crystal": {"r²SCAN": 2.4, "PBEsol": 1.2, "RPBE": 3.9, "spread": 2.7}}}}, "structures": {"of": "Cl in place of Cu, with one Cu vacancy, at the boundary, relaxed in r²SCAN", "cell_A": [[7.5851, 0.0, 0.0], [0.0, 13.1378, 0.0], [0.0, 0.0, 24.9664]], "boundary_at_z_A": 12.48, "symbols": "Cu Cu Cu Cu Cu Cu Cu Cu Cu Cu Cu Cu Cu Cu Cu Cu Cu Cu Cu Cu Cu Cu Cu Cu Cu Cu Cu Cu Cu Cu Cu Cu Cu Cu Cu Cu Cu Cu Cu Cu Cu Cu Cu Cu Cu Cu Cu Cu Cu Cu Cu Cu Cu Cu Cu Cu Cu Cu Cu Cu Cu Cu Cu Cu Cu Cu Cu Cu Cu Cu Cu Cu Cu Cu Cu Cu Cu Cu Cu Cu Cu Cu Cu Cu Cu Cu Cu Cu Cu Cu Cu Cu Cu Cu Cu Cu Cu Cu Cu Cu Cu Cu Cu Cu Cu Cu Cu Cu Cu Cu Cu Cu Cu Cu Cu Cu Cu Cu Cu Cu Cu Cu Cu Cu Cu Cu Cu Cu Cu Cu Cu Cu Cu Cu Cu Cu Cu Cu Cu Cu Cu Cu Cu Cu Cu Cu Cu Cu Cu Cu Cu Cu Cu Cu Cu Cu Cu Cu Cu Cu Cu Cu Cu Cu Cu Cu Cu Cu Cu Cu Cu Cu Cu Cu Cu Cu Cu Cu Cu Cu Cu Cu Cu Cu Cu Cu Cu Cu Cu Cu Cu Cu Cu Cu Cu Cu Cu Cu Cu Cu Cu Cu Cu Cu Cu Cu Cu Cu Cu Cu Cu Cu Cu Cu Cl", "lowest_form_A": [[0.0, 7.56, 0.28], [1.26, 2.94, 0.72], [0.0, 10.71, 0.96], [1.26, 5.5, 1.0], [1.26, 12.79, 1.4], [1.26, 6.22, 23.57], [1.26, 12.07, 23.96], [0.0, 4.14, 24.01], [1.26, 9.51, 24.25], [0.0, 0.99, 24.68], [2.53, 7.56, 0.28], [3.79, 2.94, 0.72], [2.53, 10.71, 0.96], [3.79, 5.5, 1.0], [3.79, 12.79, 1.4], [3.79, 6.22, 23.57], [3.79, 12.07, 23.96], [2.53, 4.14, 24.01], [3.79, 9.51, 24.25], [2.53, 0.99, 24.68], [5.06, 7.56, 0.28], [6.32, 2.94, 0.72], [5.06, 10.71, 0.96], [6.32, 5.5, 1.0], [6.32, 12.79, 1.4], [6.32, 6.22, 23.57], [6.32, 12.07, 23.96], [5.06, 4.14, 24.01], [6.32, 9.51, 24.25], [5.06, 0.99, 24.68], [1.26, 8.74, 2.01], [0.0, 1.6, 2.29], [0.0, 4.11, 2.63], [-0.0, 6.7, 2.98], [1.26, 10.99, 3.09], [1.27, 0.16, 3.81], [-0.0, 9.15, 4.12], [1.26, 2.58, 4.23], [1.26, 5.03, 4.61], [0.0, 11.67, 5.15], [1.26, 7.38, 5.23], [-0.0, 0.97, 5.78], [1.26, 9.87, 6.16], [-0.01, 3.38, 6.23], [-0.0, 5.76, 6.71], [1.26, 12.45, 7.21], [-0.0, 8.15, 7.31], [1.25, 1.75, 7.8], [1.25, 4.16, 8.28], [0.02, 10.57, 8.21], [1.25, 6.58, 8.72], [-0.02, 13.26, 9.28], [-0.01, 2.54, 9.84], [-0.04, 5.05, 10.23], [1.25, 11.39, 10.19], [1.25, 0.94, 11.41], [-0.04, 9.55, 11.25], [1.25, 3.6, 11.74], [-0.02, 11.92, 12.23], [-0.03, 5.53, 12.71], [1.24, 9.93, 13.3], [-0.02, 2.33, 13.37], [1.25, 7.39, 13.76], [1.25, 0.25, 13.82], [1.25, 4.38, 14.46], [-0.02, 11.45, 14.76], [-0.02, 8.94, 15.22], [-0.02, 6.34, 15.62], [1.25, 2.11, 15.5], [1.25, 12.96, 16.26], [-0.01, 3.93, 16.63], [1.25, 10.55, 16.74], [1.25, 8.1, 17.17], [-0.01, 1.48, 17.6], [1.26, 5.72, 17.78], [-0.01, 12.21, 18.28], [1.26, 3.23, 18.71], [-0.01, 9.82, 18.74], [-0.0, 7.42, 19.2], [1.26, 0.74, 19.7], [-0.0, 4.99, 19.84], [1.26, 11.52, 20.35], [1.26, 9.09, 20.74], [-0.0, 2.53, 20.79], [1.27, 6.66, 21.17], [1.26, 4.37, 21.9], [-0.0, 0.09, 21.94], [-0.0, 10.65, 22.33], [0.0, 8.15, 22.68], [1.26, 2.13, 22.93], [3.79, 8.74, 2.01], [2.53, 1.6, 2.29], [2.53, 4.11, 2.63], [2.52, 6.7, 2.98], [3.79, 10.99, 3.09], [3.8, 0.16, 3.81], [2.53, 9.15, 4.12], [3.79, 2.58, 4.23], [3.78, 5.02, 4.6], [2.52, 11.67, 5.15], [3.78, 7.36, 5.21], [2.52, 0.97, 5.78], [3.78, 9.87, 6.16], [2.52, 3.38, 6.23], [2.52, 5.76, 6.71], [3.77, 12.46, 7.2], [2.51, 8.15, 7.31], [3.78, 1.74, 7.8], [3.79, 4.14, 8.27], [2.49, 10.58, 8.21], [3.79, 6.54, 8.7], [3.81, 8.86, 9.29], [2.52, 13.26, 9.28], [2.51, 2.54, 9.84], [2.54, 5.05, 10.23], [3.78, 11.33, 10.18], [3.82, 7.16, 11.17], [3.78, 0.94, 11.41], [2.53, 9.54, 11.25], [3.78, 3.59, 11.75], [2.52, 11.92, 12.23], [2.53, 5.54, 12.71], [3.77, 9.93, 13.3], [2.51, 2.33, 13.37], [3.78, 7.45, 13.68], [3.78, 0.25, 13.82], [3.79, 4.37, 14.47], [2.51, 11.45, 14.76], [2.52, 8.94, 15.21], [2.53, 6.34, 15.62], [3.78, 2.11, 15.5], [3.78, 12.95, 16.26], [2.52, 3.93, 16.62], [3.78, 10.55, 16.73], [3.78, 8.1, 17.16], [2.52, 1.47, 17.6], [3.79, 5.72, 17.78], [2.52, 12.21, 18.28], [3.79, 3.23, 18.72], [2.52, 9.82, 18.74], [2.53, 7.42, 19.2], [3.78, 0.74, 19.7], [2.53, 4.99, 19.84], [3.79, 11.52, 20.35], [3.79, 9.08, 20.74], [2.53, 2.53, 20.79], [3.8, 6.66, 21.17], [3.79, 4.37, 21.89], [2.53, 0.09, 21.94], [2.53, 10.65, 22.33], [2.53, 8.15, 22.68], [3.79, 2.13, 22.93], [6.32, 8.74, 2.01], [5.06, 1.6, 2.28], [5.06, 4.11, 2.64], [5.05, 6.69, 2.98], [6.32, 10.99, 3.09], [6.32, 0.16, 3.81], [5.05, 9.15, 4.13], [6.32, 2.58, 4.23], [6.33, 5.01, 4.6], [5.06, 11.66, 5.16], [6.32, 7.36, 5.21], [5.05, 0.97, 5.78], [6.32, 9.87, 6.16], [5.05, 3.36, 6.22], [5.05, 5.73, 6.67], [6.33, 12.46, 7.2], [5.05, 8.12, 7.27], [6.31, 1.74, 7.8], [6.3, 4.14, 8.27], [5.05, 10.64, 8.15], [6.3, 6.53, 8.7], [6.27, 8.86, 9.29], [5.04, 13.25, 9.28], [5.04, 2.55, 9.84], [5.04, 5.11, 10.26], [6.3, 11.34, 10.18], [6.28, 7.16, 11.17], [6.31, 0.94, 11.4], [5.04, 9.38, 11.32], [6.3, 3.59, 11.75], [5.04, 11.93, 12.23], [5.04, 5.57, 12.71], [6.31, 9.93, 13.3], [5.04, 2.33, 13.36], [6.31, 7.45, 13.68], [6.31, 0.25, 13.82], [6.3, 4.37, 14.47], [5.04, 11.44, 14.75], [5.04, 8.94, 15.22], [5.05, 6.34, 15.62], [6.3, 2.11, 15.5], [6.3, 12.95, 16.26], [5.05, 3.93, 16.63], [6.31, 10.55, 16.73], [6.31, 8.1, 17.16], [5.04, 1.47, 17.6], [6.32, 5.72, 17.78], [5.05, 12.2, 18.27], [6.32, 3.23, 18.72], [5.05, 9.82, 18.74], [5.05, 7.42, 19.19], [6.31, 0.74, 19.7], [5.06, 4.99, 19.84], [6.32, 11.52, 20.35], [6.32, 9.08, 20.74], [5.05, 2.53, 20.8], [6.32, 6.66, 21.17], [6.32, 4.37, 21.9], [5.05, 0.09, 21.94], [5.06, 10.65, 22.33], [5.06, 8.15, 22.68], [6.32, 2.13, 22.93], [1.24, 7.66, 10.84]], "top_of_the_easiest_route_A": [[0.0, 7.56, 0.28], [1.26, 2.94, 0.72], [0.0, 10.71, 0.96], [1.26, 5.5, 1.0], [1.26, 12.79, 1.4], [1.26, 6.22, 23.57], [1.26, 12.07, 23.96], [0.0, 4.14, 24.01], [1.26, 9.51, 24.25], [0.0, 0.99, 24.68], [2.53, 7.56, 0.28], [3.79, 2.94, 0.72], [2.53, 10.71, 0.96], [3.79, 5.5, 1.0], [3.79, 12.79, 1.4], [3.79, 6.22, 23.57], [3.79, 12.07, 23.96], [2.53, 4.14, 24.01], [3.79, 9.51, 24.25], [2.53, 0.99, 24.68], [5.06, 7.56, 0.28], [6.32, 2.94, 0.72], [5.06, 10.71, 0.96], [6.32, 5.5, 1.0], [6.32, 12.79, 1.4], [6.32, 6.22, 23.57], [6.32, 12.07, 23.96], [5.06, 4.14, 24.01], [6.32, 9.51, 24.25], [5.06, 0.99, 24.68], [1.26, 8.73, 2.01], [0.0, 1.6, 2.28], [0.0, 4.11, 2.64], [-0.01, 6.7, 3.0], [1.25, 10.99, 3.08], [1.25, 0.15, 3.8], [-0.02, 9.15, 4.14], [1.27, 2.58, 4.22], [1.27, 5.02, 4.61], [-0.03, 11.66, 5.15], [1.24, 7.37, 5.24], [-0.02, 0.97, 5.77], [1.23, 9.87, 6.18], [0.01, 3.37, 6.22], [0.01, 5.75, 6.72], [1.22, 12.47, 7.18], [-0.05, 8.14, 7.33], [1.25, 1.73, 7.81], [1.29, 4.15, 8.27], [-0.07, 10.65, 8.2], [1.26, 6.58, 8.78], [1.22, 8.92, 9.32], [-0.06, 13.2, 9.3], [0.0, 2.52, 9.82], [0.05, 5.03, 10.23], [1.23, 11.36, 10.23], [1.25, 0.97, 11.41], [1.3, 3.57, 11.72], [-0.03, 12.04, 12.24], [0.07, 5.48, 12.7], [1.27, 9.95, 13.26], [0.01, 2.38, 13.41], [1.28, 7.32, 13.83], [1.25, 0.3, 13.85], [1.31, 4.42, 14.5], [-0.03, 11.45, 14.72], [-0.02, 8.95, 15.19], [0.0, 6.34, 15.69], [1.27, 2.13, 15.53], [1.24, 12.96, 16.26], [0.01, 3.94, 16.66], [1.25, 10.56, 16.72], [1.27, 8.11, 17.15], [-0.01, 1.47, 17.61], [1.28, 5.73, 17.8], [-0.02, 12.21, 18.27], [1.27, 3.22, 18.73], [-0.01, 9.82, 18.73], [0.01, 7.43, 19.19], [1.26, 0.74, 19.7], [0.01, 4.99, 19.84], [1.26, 11.52, 20.35], [1.27, 9.09, 20.74], [0.0, 2.53, 20.8], [1.28, 6.67, 21.17], [1.27, 4.37, 21.9], [-0.0, 0.09, 21.95], [-0.0, 10.65, 22.33], [0.01, 8.15, 22.68], [1.26, 2.13, 22.94], [3.79, 8.73, 2.01], [2.53, 1.6, 2.28], [2.53, 4.11, 2.63], [2.52, 6.7, 2.99], [3.78, 10.99, 3.08], [3.78, 0.15, 3.81], [2.51, 9.14, 4.13], [3.79, 2.58, 4.22], [3.8, 5.02, 4.61], [2.5, 11.66, 5.15], [3.77, 7.37, 5.24], [2.51, 0.98, 5.77], [3.76, 9.87, 6.16], [2.53, 3.37, 6.23], [2.52, 5.74, 6.7], [3.76, 12.46, 7.16], [2.48, 8.14, 7.32], [3.78, 1.72, 7.8], [3.81, 4.12, 8.27], [2.48, 10.66, 8.19], [3.78, 6.52, 8.69], [3.64, 8.82, 9.42], [2.51, 13.21, 9.3], [2.53, 2.54, 9.83], [2.56, 5.12, 10.26], [3.72, 11.22, 10.28], [4.18, 6.99, 11.04], [3.78, 0.97, 11.42], [2.14, 7.82, 11.55], [3.81, 3.58, 11.72], [2.49, 12.01, 12.24], [2.58, 5.57, 12.67], [3.7, 9.99, 13.24], [2.53, 2.37, 13.4], [3.82, 7.51, 13.53], [3.78, 0.29, 13.83], [3.82, 4.4, 14.48], [2.49, 11.46, 14.73], [2.53, 8.95, 15.18], [2.58, 6.35, 15.67], [3.79, 2.13, 15.53], [3.77, 12.95, 16.25], [2.54, 3.95, 16.65], [3.78, 10.55, 16.71], [3.8, 8.11, 17.15], [2.52, 1.47, 17.61], [3.81, 5.73, 17.81], [2.52, 12.21, 18.27], [3.8, 3.23, 18.73], [2.52, 9.82, 18.73], [2.54, 7.43, 19.19], [3.79, 0.74, 19.7], [2.54, 5.0, 19.84], [3.78, 11.52, 20.35], [3.79, 9.09, 20.74], [2.53, 2.53, 20.8], [3.81, 6.67, 21.17], [3.8, 4.37, 21.9], [2.52, 0.09, 21.95], [2.53, 10.65, 22.33], [2.54, 8.15, 22.68], [3.79, 2.13, 22.94], [6.32, 8.73, 2.01], [5.06, 1.6, 2.29], [5.06, 4.11, 2.64], [5.05, 6.7, 3.0], [6.31, 10.99, 3.08], [6.31, 0.15, 3.8], [5.04, 9.14, 4.13], [6.32, 2.58, 4.22], [6.33, 5.02, 4.62], [5.03, 11.66, 5.14], [6.3, 7.37, 5.24], [5.04, 0.97, 5.76], [6.28, 9.86, 6.17], [5.06, 3.36, 6.22], [5.06, 5.73, 6.69], [6.27, 12.46, 7.17], [5.01, 8.13, 7.31], [6.31, 1.71, 7.8], [6.35, 4.11, 8.24], [4.98, 10.62, 8.21], [6.32, 6.52, 8.73], [6.17, 8.84, 9.34], [5.0, 13.18, 9.3], [5.06, 2.5, 9.82], [5.13, 4.98, 10.2], [6.25, 11.27, 10.26], [6.52, 7.0, 11.18], [6.29, 0.95, 11.41], [4.89, 9.31, 11.37], [6.36, 3.54, 11.72], [5.02, 11.94, 12.24], [5.13, 5.49, 12.7], [6.26, 9.96, 13.27], [5.06, 2.39, 13.4], [6.33, 7.35, 13.74], [6.29, 0.29, 13.84], [6.35, 4.4, 14.52], [5.02, 11.45, 14.73], [5.04, 8.94, 15.17], [5.05, 6.36, 15.64], [6.32, 2.12, 15.53], [6.3, 12.95, 16.25], [5.07, 3.94, 16.65], [6.3, 10.55, 16.71], [6.31, 8.11, 17.16], [5.05, 1.47, 17.6], [6.33, 5.73, 17.8], [5.04, 12.21, 18.27], [6.32, 3.23, 18.73], [5.05, 9.82, 18.73], [5.06, 7.43, 19.2], [6.31, 0.74, 19.7], [5.07, 5.0, 19.85], [6.31, 11.52, 20.35], [6.32, 9.09, 20.74], [5.06, 2.53, 20.8], [6.34, 6.67, 21.17], [6.33, 4.37, 21.9], [5.05, 0.09, 21.95], [5.06, 10.65, 22.33], [5.07, 8.15, 22.68], [6.32, 2.13, 22.94], [0.22, 8.96, 11.42]]}, "run_times": ["search for forms and paths on the learned potential PET-MAD, 20 runs (107 to 217 atoms): 2 to 2,142 s each on 8 vCPUs (AMD EPYC, Intel Xeon).", "search for forms and paths on the learned potential PET-MAD, 2 runs (215 to 217 atoms): 7,300 to 8,182 s each on 16 vCPUs (AMD EPYC, Intel Xeon).", "force constants on the learned potential PET-MAD, from which DFT's optimiser starts, 21 runs (215 to 217 atoms): 62 to 271 s each on 8 vCPUs (AMD EPYC, Intel Xeon).", "r²SCAN relaxations of forms, paths and saddles in the DFT code, 25 runs (215 to 217 atoms): 11 to 133 s each on one H100.", "r²SCAN single point, with a search for lower electronic states, in the DFT code, 26 runs (107 to 217 atoms): 32 to 76 s each on one H100.", "PBEsol stresses of the perfect crystal, for its lattice, in the DFT code (1 atoms): 4 s on 16 vCPUs (AMD EPYC).", "PBEsol single point, with a search for lower electronic states, in the DFT code, 10 runs (215 to 217 atoms): 28 to 40 s each on one H100.", "RPBE stresses of the perfect crystal, for its lattice, in the DFT code (1 atoms): 5 s on 16 vCPUs (AMD EPYC).", "RPBE single point, with a search for lower electronic states, in the DFT code, 10 runs (215 to 217 atoms): 29 to 37 s each on one H100.", "r²SCAN single point, with a search for lower electronic states, in the DFT code (216 atoms): 52 s on one H200.", "PBEsol single point, with a search for lower electronic states, in the DFT code (216 atoms): 416 s on 32 vCPUs (Intel Xeon).", "RPBE single point, with a search for lower electronic states, in the DFT code (216 atoms): 624 s on 32 vCPUs (AMD EPYC).", "r²SCAN relaxations of forms, paths and saddles in the DFT code, 5 runs (107 to 108 atoms): 131 to 845 s each on 8 vCPUs (AMD EPYC, Intel Xeon).", "PBEsol single point, with a search for lower electronic states, in the DFT code, 4 runs (107 to 108 atoms): 364 to 733 s each on 8 vCPUs (AMD EPYC, Intel Xeon).", "RPBE single point, with a search for lower electronic states, in the DFT code, 4 runs (107 to 108 atoms): 389 to 1,819 s each on 8 vCPUs (AMD EPYC, AMD EPYC 9755, Intel Xeon).", "r²SCAN single point, with a search for lower electronic states, in the DFT code (108 atoms): 371 s on 16 vCPUs (AMD EPYC)."]}